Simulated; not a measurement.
{"series": "Adsorption of the hydrides of C, N, O and F on Si(100)-(2×1), with one H on each dimer atom, beyond DFT", "what_changes": "the element", "about": "These values are gathered from the members' own records, and the series may have further members that aren't given here. A pair of members is compared in the methods that have both. The methods disagree on it if two put it in opposite orders, each by more than any stated margin, and it's otherwise too close to tell if one is within that margin. Signs are counted likewise. A percentage is null where the mean size is within the margin. Agreement between methods doesn't show that they're right.", "quantities": [{"quantity": "adsorption energy, in eV", "methods_and_checks": ["Plane-wave PAW DFT, with one adsorbate in a periodic slab's cell. A learned potential proposed the poses, r²SCAN+rVV10 relaxed the best, and the other functionals took its lowest structure, which they relaxed again on metals and left as it was elsewhere, so another form may be lower in them. Each value is for the lowest structure found in which the adsorbate stays whole, counted from the clean slab and the free adsorbate, and is negative for binding. A member that reacted in every start, or in effect in its lowest structure, is missing. Reactions weren't searched for and no barrier was calculated, so a member with no remark on a lower product may be only metastable too. Members can also differ in their cell, as each one's coverage shows, and unlike surfaces in their slab's thickness and in how fully they're ended. The methods beyond DFT are single points on r²SCAN+rVV10's structures. The RPA takes the whole slab and PBEsol's orbitals, and rSE adds renormalised single excitations. A CCSD(T)-corrected value is RPA+rSE's on the slab, or failing that r²SCAN+rVV10's, plus CCSD(T)'s difference from it on a capped cluster."], "members": [{"member": "CH4", "note": "0.8 per nm²; no bond to the surface; in r²SCAN+rVV10 its class is unchecked against measurements; in CCSD(T) its class is unchecked against measurements", "CCSD(T)-corrected": -0.12, "RPA+rSE": -0.12, "RPA": -0.09, "r²SCAN+rVV10": -0.12, "rev-vdW-DF2": -0.12, "RPBE-D3": -0.13, "HSE06-D3": -0.16, "ωB97M-V": -0.16}, {"member": "NH3", "note": "0.8 per nm²; no bond to the surface; in r²SCAN+rVV10 its class is unchecked against measurements; in CCSD(T) its class is unchecked against measurements", "CCSD(T)-corrected": -0.25, "RPA+rSE": -0.28, "RPA": -0.18, "r²SCAN+rVV10": -0.26, "rev-vdW-DF2": -0.24, "RPBE-D3": -0.22, "HSE06-D3": -0.27, "ωB97M-V": -0.31}, {"member": "H2O", "note": "0.8 per nm²; no bond to the surface; in r²SCAN+rVV10 its class is unchecked against measurements; in CCSD(T) its class is unchecked against measurements", "CCSD(T)-corrected": -0.21, "RPA+rSE": -0.26, "RPA": -0.14, "r²SCAN+rVV10": -0.25, "rev-vdW-DF2": -0.21, "RPBE-D3": -0.18, "HSE06-D3": -0.23, "ωB97M-V": -0.26}, {"member": "HF", "note": "0.8 per nm²; no bond to the surface; in r²SCAN+rVV10 its class is unchecked against measurements; in CCSD(T) its class is unchecked against measurements", "CCSD(T)-corrected": -0.16, "RPA+rSE": -0.21, "RPA": -0.1, "r²SCAN+rVV10": -0.23, "rev-vdW-DF2": -0.19, "RPBE-D3": -0.15, "HSE06-D3": -0.18, "ωB97M-V": -0.21}], "agreement": {"margin": 0.05, "all methods": {"on_each_member's_sign": {"agree": 4, "disagree": 0}, "on_each_pair's_order": {"agree": 1, "disagree": 0, "too_close_to_tell": 5}}, "RPA+rSE against CCSD(T)-corrected": {"on_each_member's_sign": {"agree": 4, "disagree": 0}, "on_each_pair's_order": {"agree": 3, "disagree": 0, "too_close_to_tell": 3}, "mean_difference": -0.0325, "mean_absolute_difference_as_percent_of_the_mean_size": 17.6, "mean_absolute_difference_in_changes_between_members_as_percent_of_their_mean_size": 38.6}, "RPA against CCSD(T)-corrected": {"on_each_member's_sign": {"agree": 4, "disagree": 0}, "on_each_pair's_order": {"agree": 2, "disagree": 0, "too_close_to_tell": 4}, "mean_difference": 0.0575, "mean_absolute_difference_as_percent_of_the_mean_size": 31.1, "mean_absolute_difference_in_changes_between_members_as_percent_of_their_mean_size": 29.5}, "r²SCAN+rVV10 against CCSD(T)-corrected": {"on_each_member's_sign": {"agree": 4, "disagree": 0}, "on_each_pair's_order": {"agree": 2, "disagree": 0, "too_close_to_tell": 4}, "mean_difference": -0.03, "mean_absolute_difference_as_percent_of_the_mean_size": 16.2, "mean_absolute_difference_in_changes_between_members_as_percent_of_their_mean_size": 54.5}, "rev-vdW-DF2 against CCSD(T)-corrected": {"on_each_member's_sign": {"agree": 4, "disagree": 0}, "on_each_pair's_order": {"agree": 2, "disagree": 0, "too_close_to_tell": 4}, "mean_difference": -0.005, "mean_absolute_difference_as_percent_of_the_mean_size": 5.4, "mean_absolute_difference_in_changes_between_members_as_percent_of_their_mean_size": 27.3}, "RPBE-D3 against CCSD(T)-corrected": {"on_each_member's_sign": {"agree": 4, "disagree": 0}, "on_each_pair's_order": {"agree": 2, "disagree": 0, "too_close_to_tell": 4}, "mean_difference": 0.015, "mean_absolute_difference_as_percent_of_the_mean_size": 10.8, "mean_absolute_difference_in_changes_between_members_as_percent_of_their_mean_size": 31.8}, "HSE06-D3 against CCSD(T)-corrected": {"on_each_member's_sign": {"agree": 4, "disagree": 0}, "on_each_pair's_order": {"agree": 3, "disagree": 0, "too_close_to_tell": 3}, "mean_difference": -0.025, "mean_absolute_difference_as_percent_of_the_mean_size": 13.5, "mean_absolute_difference_in_changes_between_members_as_percent_of_their_mean_size": 13.6}, "ωB97M-V against CCSD(T)-corrected": {"on_each_member's_sign": {"agree": 4, "disagree": 0}, "on_each_pair's_order": {"agree": 3, "disagree": 0, "too_close_to_tell": 3}, "mean_difference": -0.05, "mean_absolute_difference_as_percent_of_the_mean_size": 27.0, "mean_absolute_difference_in_changes_between_members_as_percent_of_their_mean_size": 13.6}}}]}